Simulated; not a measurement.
{"formula": "Y3CS2", "space_group": "C2/m", "property": "orbital make-up of the electronic states", "method": {"name": "r²SCAN, with Löwdin's projections of the states", "program": "our DFT code", "known_error": "In our tests on 61 crystals, our DFT code and VASP agreed within 0.05 eV on a centre and 1 point on a share nine times in ten, but another choice of orbitals often changes a share by 10 to 60% of itself, and typically moves a centre by 0.1 eV, or by 0.3 for an early metal's d and 0.7 for a metal's p."}, "notes": ["Our DFT code projects the states on free atoms' orbitals, made orthogonal by Löwdin's method, and our own script averages over energy, so counts and shares are approximate.", "A shell's centre is the mean energy of the middle 80% of its filled states, over all its element's atoms, and its marks are the means around their 10% and 90% points. Its count includes its share of the bonds, so a formally empty shell has one too.", "Energies are from the Fermi level, and states are counted down to −17 eV. A shell may have gaps between its marks, so its centre is a mean and needn't be a level. Weight in a distant band can pull a mark far out, and the centre too.", "Densities of states are of both spins, and are converged to about 5%, except beside narrow peaks and in dips. Those at the Fermi level are averaged over about 0.1 eV, so beside a steep edge they take in its tail.", "The rest of the states lies in shells that aren't named, such as most elements' outer s, or in no orbital, as between the atoms. Most metals' empty p shells aren't projected on, so their neighbours' counts and shares take in part of that weight.", "The d shell of Y is wide enough to take in part of the neighbours' states, so its weight in the filled states and at the Fermi level can be too high."], "structure": {"cell": {"a": 6.572, "b": 11.367, "c": 6.708, "beta": 109.09}, "sites": [["Y", "4i", 0.2839, 0, 0.7802], ["Y", "8j", 0.2472, 0.3212, 0.7785], ["C", "4g", 0, 0.3326, 0], ["S", "2a", 0, 0, 0], ["S", "2d", 0, 0.5, 0.5], ["S", "4h", 0, 0.1608, 0.5]], "relaxed_in": "r²SCAN", "starting_structure": "a guess, made by putting other elements into another crystal's structure, and relaxing or resizing it with learned potentials"}, "values": {"filled_shells": {"Y 4d": {"electrons_per_atom": 2.0, "centre_eV": null, "lower_mark_eV": null, "upper_mark_eV": -0.9}, "C 2p": {"electrons_per_atom": 3.4, "centre_eV": -2.3, "lower_mark_eV": -2.9, "upper_mark_eV": -1.9}, "S 3p": {"electrons_per_atom": 4.7, "centre_eV": -5.04, "lower_mark_eV": -6.1, "upper_mark_eV": -3.9}}, "states_at_the_fermi_level_per_eV_per_atom": 0.26, "mean_states_per_eV_per_atom_in_ranges_from_the_fermi_level": {"−1.5 to 0 eV": 0.11, "−0.3 to 0 eV": 0.22, "0 to 0.3 eV": 0.31, "0 to 1.5 eV": 0.36}, "shares_at_the_fermi_level_percent": {"Y 4d": 83, "S 3p": 7, "C 2p": 5, "the rest": 5}, "states_at_the_fermi_level_per_eV_per_atom_of_its_element": {"Y 4d": 0.43, "C 2p": 0.082, "S 3p": 0.051}}, "ground_state": {"method": "r²SCAN", "program": "our DFT code", "energy_above_hull_meV_per_atom": 0, "magnetic_order": "none"}, "notes_on_the_results": {"notes": ["Part of Y 4d lies far down, among the s bands, which pull its lower mark down to −10.9 eV, and can pull its centre too, which comes out at −3.99 eV, so neither is given as a value.", "Within 1.5 eV of the Fermi level the density of states, per eV and atom and averaged over about 0.1 eV, is highest (0.56) at the upper end of that range. Unaveraged, it is under 0.002, as in a gap or a very light band, from about −1.78 to −1.33 eV."]}, "run_times": {"this_property": ["Our DFT code, r²SCAN single point with density of states (12 atoms, 294 k-points, 1,584-point k-mesh for the density of states): 42 s on 16 vCPUs (AMD EPYC)."]}}